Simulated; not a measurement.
{"property": "segregation of a dopant, solute or vacancy to a planar fault", "host": "Cu", "host_structure": "fcc", "fault": "top of the slip by 1/6[1 1 -2] on (1 1 1)", "guest": "Ru on a site of Cu", "series": ["Guests on sites of Cu at the top of the slip by 1/6[1 1 -2] on (1 1 1) in fcc Cu"], "definition": "A segregation energy is that of the cell with the guest at a site, less that with it at the reference, 11.4 Å from the fault's middle. A negative one means that the fault binds the guest. The crystal has slipped by 0.53 of the vector, where its energy is highest, so a negative one lowers the barrier to slip.", "method": "r²SCAN, with plane waves and PAW, in a fixed periodic cell of 132 sites, in which the faults lie 23 Å apart and the guest 8.8 Å from its images. The learned potential PET-MAD, which knows no charge, relaxed 15 starts, with the guest or its neighbours pushed off each site. r²SCAN relaxed every atom, from each ideal site, keeping each start's symmetry, with each atomic plane's centre held sideways. The plane waves faded out smoothly about a cutoff of 450 eV, with Gaussian smearing of 0.2 eV, and energies are taken to zero width. It was relaxed on 4×4×1 k-points, and its energy is on 7×7×2. The DFT code's search for lower electronic states ran on each final structure, on the coarser mesh, and included magnetic ones. PBEsol and RPBE repeated the main sites as single points on r²SCAN's structures, at 360 and 360 eV. The structures were scaled by 0.997 for PBEsol and 1.027 for RPBE, which brings the pure host to that functional's own volume. There is no spin–orbit coupling, and no vibration or temperature. Neighbours are listed out to 3.08 Å, or to 1.22 times the nearest one's distance if that is more.", "known_errors": "These segregation energies haven't been checked against measurements. Wider or longer cells, or denser k-meshes, moved the energies of ten substitutional solutes in nonmagnetic elemental metals by 0.005 eV (5%) on average, and at most by 0.02. Larger cells weren't tried in compounds. A search with three times the starts and no symmetry changed one of 13 cases drawn at random, none of them an interstitial, by over 0.01 eV. That was Ni in TiN, by 0.06, which can leave its site in several directions. A metal's expansion is an estimate, corrected by the finer mesh's stress and a guessed stiffness, and can differ by 0.05 Å from its relaxed structure's.", "segregation_energy_on_the_site_nearest_the_fault's_middle_eV": {"r2SCAN": 0.016, "PBEsol": 0.017, "RPBE": 0.029}, "agreement": "The methods agree on the sign. They span 0.013, or 63% of their mean size.", "lowest_site_near_the_fault": {"height_ang": -5.19, "segregation_energy_eV": {"r2SCAN": -0.01, "PBEsol": -0.009, "RPBE": -0.006}}, "sites": [{"height_ang": -1.06, "segregation_energy_eV": {"r2SCAN": 0.016, "PBEsol": 0.017, "RPBE": 0.029}, "r2SCAN": {"without_the_guest": {"neighbours_ang": "2 Cu at 2.471, 9 Cu at 2.529, 1 Cu at 3.018, 1 Cu at 3.081", "bader_charge_e": 0.0}, "neighbours_ang": "2 Cu at 2.506, 2 Cu at 2.547, 2 Cu at 2.559, 2 Cu at 2.567, 3 Cu at 2.573, 1 Cu at 2.976, 1 Cu at 3.027", "move_off_the_site_ang": 0.03, "bader_charge_e": -0.24, "segregation_on_the_coarser_mesh_eV": 0.018}}, {"height_ang": -3.13, "segregation_energy_eV": {"r2SCAN": 0.001, "PBEsol": 0.001, "RPBE": 0.005}, "r2SCAN": {"without_the_guest": {"neighbours_ang": "12 Cu at 2.529", "bader_charge_e": 0.0}, "neighbours_ang": "7 Cu at 2.554, 5 Cu at 2.559", "move_off_the_site_ang": 0.0, "bader_charge_e": -0.24, "segregation_on_the_coarser_mesh_eV": 0.003}}, {"height_ang": -5.19, "segregation_energy_eV": {"r2SCAN": -0.01, "PBEsol": -0.009, "RPBE": -0.006}, "r2SCAN": {"without_the_guest": {"neighbours_ang": "12 Cu at 2.528", "bader_charge_e": 0.0}, "neighbours_ang": "6 Cu at 2.554, 6 Cu at 2.558", "move_off_the_site_ang": 0.0, "bader_charge_e": -0.24, "segregation_on_the_coarser_mesh_eV": -0.006}}, {"height_ang": -9.32, "segregation_energy_eV": {"r2SCAN": -0.001}, "r2SCAN": {"without_the_guest": {"neighbours_ang": "12 Cu at 2.528", "bader_charge_e": 0.0}, "neighbours_ang": "12 Cu at 2.556", "move_off_the_site_ang": 0.0, "bader_charge_e": -0.24, "segregation_on_the_coarser_mesh_eV": -0.002}}, {"height_ang": -11.39, "role": "the reference", "stands_at_eV": 0.0, "r2SCAN": {"without_the_guest": {"neighbours_ang": "12 Cu at 2.528", "bader_charge_e": 0.0}, "neighbours_ang": "12 Cu at 2.556", "move_off_the_site_ang": 0.0, "bader_charge_e": -0.24}}], "change_in_the_fault's_energy_for_each_percent_of_those_sites_mJ_per_m2": {"about": "It's an estimate for dilute guests spread at random, with no segregation. One part sums the energies on the 6 atomic planes of Cu nearest the fault, and is uncertain by about 0.9, from the reference alone. The other is from the fault's own stress, as each per cent changes the lattice by +0.087%, taken as alike along all axes.", "r2SCAN": 1.1, "its_parts": {"from_the_sites": 0.4, "from_the_lattice": 0.7}}, "relaxation_volume_at_the_reference_from_the_cell's_pressure_r2SCAN_ang3": 3.0, "clean_fault_r2SCAN": {"energy_mJ_per_m2": 187, "expansion_along_the_normal_ang": 0.06, "volume_for_each_site_ang3": 11.46}, "perfect_crystal_r2SCAN": {"space_group": "Fm-3m (225)", "unstrained_cell_to_which_the_indices_refer": {"a_ang": 3.576, "b_ang": 3.576, "c_ang": 3.576, "alpha": 90.0, "beta": 90.0, "gamma": 90.0}, "bulk_modulus_at_fixed_shape_and_sites_GPa": 162}, "structures_r2SCAN": {"about": "The atoms are those nearest the guest, in Å from it, with z along the fault's normal.", "cell_ang": [[7.585, -4.379, 0.0], [0.0, 8.759, 0.0], [-0.594, -0.343, 22.775]], "at_a_height_of_-1.06_ang": ["Ru 0.000 0.000 0.000", "Cu -0.616 1.137 2.147", "Cu 0.677 -1.102 2.147", "Cu 1.276 -2.204 -0.015", "Cu -1.271 2.207 -0.015", "Cu 1.273 2.219 -0.041", "Cu 2.559 -0.007 -0.041", "Cu -1.293 -2.217 -0.036", "Cu -2.566 -0.012 -0.036", "Cu -0.003 1.469 -2.113", "Cu 1.270 -0.737 -2.113", "Cu -1.276 -0.737 -2.110", "Cu -1.844 -1.064 2.079", "Cu 1.911 1.103 2.071", "Cu -0.003 -2.915 -2.093", "Cu -2.526 1.454 -2.093", "Cu 2.521 1.455 -2.102", "Cu -0.591 -3.264 2.097", "Cu -3.122 1.120 2.097", "Cu 3.191 -1.078 2.096", "Cu 0.662 3.303 2.096", "Cu -0.599 -0.346 4.173", "Cu -1.870 3.320 2.103", "Cu 1.940 -3.280 2.103", "Cu 3.778 2.181 -0.032", "Cu -0.003 -4.373 -0.029", "Cu -3.789 2.184 -0.029", "Cu -1.265 3.651 -2.097", "Cu 2.530 -2.921 -2.097", "Cu 3.797 -0.738 -2.104"], "at_the_reference": ["Ru 0.000 0.000 0.000", "Cu 1.277 2.212 0.000", "Cu 2.554 0.000 0.000", "Cu -1.277 -2.212 0.000", "Cu 1.277 -2.212 0.000", "Cu -2.554 0.000 0.000", "Cu -1.277 2.212 0.000", "Cu -1.277 -0.737 -2.090", "Cu -1.277 0.738 2.090", "Cu 0.000 1.475 -2.090", "Cu 0.000 -1.475 2.090", "Cu 1.277 -0.738 -2.090", "Cu 1.277 0.737 2.090", "Cu -2.527 -1.459 2.068", "Cu 2.527 1.459 -2.068", "Cu 2.527 -1.458 2.069", "Cu 0.000 -2.917 -2.069", "Cu 0.000 2.917 2.069", "Cu -2.527 1.458 -2.069", "Cu 3.793 2.190 0.000", "Cu 0.000 4.379 0.000", "Cu 3.793 -2.190 0.000", "Cu 3.798 -0.733 -2.071", "Cu -2.534 2.923 2.071", "Cu -1.264 3.656 -2.071", "Cu -1.265 -3.656 2.071", "Cu 1.265 3.656 -2.071", "Cu 1.264 -3.656 2.071", "Cu 2.534 -2.923 -2.071", "Cu -3.798 0.733 2.071"]}, "run_times": ["r²SCAN relaxation of the perfect crystal, in the DFT code (1 atoms): 12 s on 8 vCPUs (AMD EPYC).", "r²SCAN single points of the perfect crystal, in the DFT code (11 atoms): 170 s on 8 vCPUs (AMD EPYC).", "r²SCAN relaxations and single points along a slip, in the DFT code, 2 runs (11 atoms): 108 to 1,056 s each on 16 vCPUs (AMD EPYC).", "a search of a guest's sites and forms on the learned potential PET-MAD (132 atoms): 45 s on 16 vCPUs (Intel Xeon).", "r²SCAN runs of the wide cell without a guest, in the DFT code, 2 runs (132 atoms): 85 to 477 s each on 16 vCPUs (AMD EPYC).", "r²SCAN relaxation and single point of a guest at one site, in the DFT code, 5 runs (132 atoms): 882 to 1,225 s each on 16 vCPUs (AMD EPYC).", "PBEsol search for the perfect crystal's volume, in the DFT code (1 atoms): 4 s on 8 vCPUs (AMD EPYC).", "PBEsol single points on r²SCAN's structures, in the DFT code, 4 runs (132 atoms): 412 to 526 s each on 16 vCPUs (AMD EPYC).", "RPBE search for the perfect crystal's volume, in the DFT code (1 atoms): 6 s on 8 vCPUs (AMD EPYC).", "RPBE single points on r²SCAN's structures, in the DFT code, 4 runs (132 atoms): 390 to 542 s each on 16 vCPUs (AMD EPYC)."]}